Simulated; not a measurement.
{"property": "how strain changes a point defect's energies", "host": "rock-salt MgO", "formula": "MgO", "defect": "Al on a site of Mg paired with Ga on a site of Mg", "symbol": "Al_Mg–Ga_Mg", "method": "Plane-wave PAW DFT, in a supercell of 160 sites with one k-point away from Γ, Gaussian smearing of 0.01 eV and no symmetry, at 0 K and without vibrations, dispersion or spin–orbit coupling. Each charge starts from its own lowest site, structure and spin, which a search of many sites, rebonded shapes and random moves had found in r²SCAN and HSE06, without strain and with an older build. HSE06 relaxed the atoms to 0.005 eV/Å without strain, and to 0.01 at each strain of the series. DD-r²SCAN and r²SCAN each moved the atoms again, without strain. Each method has its own lattice and elastic constants, and its cutoff's middle is 510 eV in HSE06, 570 eV in DD-r²SCAN and 570 eV in r²SCAN. DD-r²SCAN is a dielectric-dependent global hybrid on r²SCAN, whose 33.3% of exact exchange is the inverse of r²SCAN's optical permittivity. G₀W₀ gives only the slope of the host's gap, on r²SCAN's orbitals and lattice and among 6×6×6 k-points. Each relaxed cell was searched for lower electronic states. A strained one starts from the unstrained structure and magnetic order, so another form may come lower under strain. Dipoles come from the stress less the perfect supercell's, averaged over the defect's own symmetry. Charged formation energies have Kumagai and Oba's correction, with r²SCAN's static permittivity and its slope in the strain. Their dipoles take the band edge's own slope, in place of the program's estimated offset.", "known_error": "Against measurements, and as a share of their mean size, HSE06 missed the volumes of 12 dopants in Si, Ge, GaAs and diamond by 20% on average, the pressure shifts of 16 levels in Si, Ge, GaAs and InP by 19%, and the traceless dipoles of 6 defects in Si and diamond by 26%, with every clear sign right. Most of those levels' shifts are largely the band's own. No other host was checked, and so no oxide or nitride.", "definitions": "Strain and stress are positive in tension. The conventional cell's a lies along x and its b in the plane of x and y, and tensors are listed as xx, yy, zz, yz, xz and xy. The elastic dipole is minus the formation energy's slope in the strain, with the atoms' chemical potentials fixed. The relaxation volume is that energy's slope in the pressure, where 1 Å³ is 6.24 meV/GPa. It's the crystal's change of volume at a fixed number of sites. An atom's listed neighbours are only its nearest, and may leave out bonds that are over about a tenth longer. A charged defect's values depend on where its electrons go, and have the Fermi level tied to the valence band's top unless they name the conduction band. Where a strain splits either edge, dipoles and slopes take its mean, while the series takes the highest valence state and the lowest conduction one. Under biaxial strain the crystal is a film on the named plane with a free face, and under uniaxial stress a bar along the named direction with free sides, both by linear elasticity. Slopes are for the printed orientation under each equivalent plane or direction. The series takes at each sign the one that lowers the energy most, as if the defect could turn. Each charge is oriented and turned by itself, so the difference of two charges' printed slopes needn't be a level's.", "notes": ["At the charge +2: In the search this pair lay above its separated parts at every Fermi level, so it isn't bound, and would last only while they can't move."], "host_crystal": {"space_group": "Fm-3m", "a_b_c_Å": {"HSE06": [4.202, 4.202, 4.202], "DD-r²SCAN": [4.166, 4.166, 4.166], "r²SCAN": [4.204, 4.204, 4.204]}, "volume_per_atom_Å3": {"HSE06": 9.27, "DD-r²SCAN": 9.04, "r²SCAN": 9.29}, "bulk_modulus_GPa": {"HSE06": 167, "DD-r²SCAN": 181, "r²SCAN": 167}, "elastic_constants_in_HSE06_GPa": {"C11": 306, "C12": 97, "C44": 155}, "band_gap_eV": {"HSE06": 6.55, "DD-r²SCAN": 8.94, "r²SCAN": 5.69}, "gap_under_pressure_meV_per_GPa": {"HSE06": 64.5, "DD-r²SCAN": 64.7, "r²SCAN": 61.2, "G₀W₀": 73.0}, "dipole_to_add_per_unit_charge_for_the_conduction_band_in_HSE06_eV": [10.8, 10.8, 10.8, 0.0, 0.0, 0.0]}, "states": [{"charge": 2, "net_spin_μB": 0, "structure_in_HSE06": {"point_group_within_0.1_Å": "mm2", "in_words": "One Al has 6 O at 1.94 to 2.00 Å, and lies on a site of Mg, which in the perfect crystal has 6 neighbours at a mean 2.10 Å. One Ga has 6 O at 2.00 to 2.05 Å, and lies on a site of Mg, which in the perfect crystal has 6 neighbours at a mean 2.10 Å.", "nearest_atoms_Å": ["Al -1.06 0.00 -1.06", "Ga 1.06 0.00 1.06", "O -1.03 0.00 -3.00", "O -3.00 0.00 -1.03", "O -1.04 1.96 -1.04", "O -1.04 -1.96 -1.04", "O -0.98 0.00 0.93", "O 0.93 0.00 -0.98", "O 1.04 0.00 3.06", "O 3.06 0.00 1.03", "O 1.05 2.01 1.05", "O 1.05 -2.01 1.05"]}, "Bader_charges_and_volumes_in_HSE06": "Al +2.57 e and 3.3 Å³; Ga +1.97 e and 7.0 Å³; the perfect host's Mg +1.74 e and 4.5 Å³; the perfect host's O -1.74 e and 14.1 Å³", "elastic_dipole_eV": {"HSE06": [-2.5, -2.8, -2.5, 0.0, -0.6, 0.0], "DD-r²SCAN": [-2.9, -3.3, -2.9, 0.0, -0.6, 0.0], "r²SCAN": [-2.0, -2.4, -2.0, 0.0, -0.6, 0.0]}, "relaxation_volume_Å3": {"HSE06": -2.5, "DD-r²SCAN": -2.7, "r²SCAN": -2.1}, "relaxation_volume_with_the_Fermi_level_at_the_conduction_band_Å3": {"HSE06": 18.2, "DD-r²SCAN": 18.0, "r²SCAN": 17.5}, "slopes_of_the_formation_energy": {"meV_per_%_of_biaxial_strain": {"(0 0 1), (1 0 0)": {"HSE06": 37, "DD-r²SCAN": 45, "r²SCAN": 32}, "(0 1 0)": {"HSE06": 31, "DD-r²SCAN": 38, "r²SCAN": 26}}, "meV_per_%_of_strain_under_uniaxial_stress": {"[1 1 0], [1 -1 0], [0 1 1], [0 1 -1]": {"HSE06": 18, "DD-r²SCAN": 21, "r²SCAN": 15}, "[1 0 -1]": {"HSE06": 8, "DD-r²SCAN": 11, "r²SCAN": 6}, "[1 0 1]": {"HSE06": 21, "DD-r²SCAN": 25, "r²SCAN": 18}}}}, {"charge": 0, "net_spin_μB": 0, "structure_in_HSE06": {"point_group_within_0.1_Å": "mm2", "in_words": "One Ga has 6 O at 2.28 to 2.33 Å, and lies on a site of Mg, which in the perfect crystal has 6 neighbours at a mean 2.10 Å. One Al has 6 O at 1.93 to 2.00 Å, and lies on a site of Mg, which in the perfect crystal has 6 neighbours at a mean 2.10 Å.", "nearest_atoms_Å": ["Ga -1.08 0.00 -1.08", "Al 1.08 0.00 1.08", "O -0.84 0.00 1.24", "O 1.24 0.00 -0.84", "O 1.07 1.98 1.07", "O 1.07 -1.98 1.07", "O 1.10 0.00 3.08", "O 3.08 0.00 1.10", "O -1.04 0.00 -3.36", "O -3.36 0.00 -1.05", "O -1.03 2.30 -1.04", "O -1.03 -2.30 -1.04"]}, "Bader_charges_and_volumes_in_HSE06": "Ga +0.77 e and 13.0 Å³; Al +2.57 e and 3.3 Å³", "elastic_dipole_eV": {"HSE06": [10.5, 10.1, 10.5, 0.0, 2.8, 0.0], "DD-r²SCAN": [11.3, 11.0, 11.3, 0.0, 3.1, 0.0], "r²SCAN": [10.2, 9.9, 10.2, 0.0, 2.8, 0.0]}, "relaxation_volume_Å3": {"HSE06": 9.9, "DD-r²SCAN": 9.9, "r²SCAN": 9.7}, "slopes_of_the_formation_energy": {"meV_per_%_of_biaxial_strain": {"(0 0 1), (1 0 0)": {"HSE06": -139, "DD-r²SCAN": -155, "r²SCAN": -139}, "(0 1 0)": {"HSE06": -145, "DD-r²SCAN": -160, "r²SCAN": -144}}, "meV_per_%_of_strain_under_uniaxial_stress": {"[1 1 0], [1 -1 0], [0 1 1], [0 1 -1]": {"HSE06": -66, "DD-r²SCAN": -73, "r²SCAN": -66}, "[1 0 -1]": {"HSE06": -40, "DD-r²SCAN": -42, "r²SCAN": -38}, "[1 0 1]": {"HSE06": -98, "DD-r²SCAN": -108, "r²SCAN": -98}}}}], "levels": [{"transition": "(+2/0)", "above_the_valence_band_eV": {"HSE06": 5.32, "DD-r²SCAN": 6.86, "r²SCAN": 4.52}, "growth_of_its_distance_from_the_valence_band_meV_per_GPa": {"HSE06": 39, "DD-r²SCAN": 39, "r²SCAN": 37}, "growth_of_its_distance_from_the_conduction_band_meV_per_GPa": {"HSE06": 26, "DD-r²SCAN": 25, "r²SCAN": 24}}], "agreement_of_the_methods": "Each of the defect's volumes and slopes has 3 methods. Of the 15 that aren't close to zero, they agree on every sign, and their range is a median 10% of the largest size. They agree on the order of the charges' volumes.", "series_in_HSE06": {"hydrostatic_pressure": {"volume_change_%": [-1.5, 0.0, 1.5], "pressure_GPa": [2.59, 0.0, -2.42], "band_gap_eV": [6.718, 6.554, 6.395], "charge_+2": {"change_in_formation_energy_meV": [-38, 0, 38], "the_same_at_the_conduction_band_meV": [289, 0, -281], "mean_distance_from_Al_to_its_6_nearest_O_Å": [1.957, 1.964, 1.97], "mean_distance_from_Ga_to_its_6_nearest_O_Å": [2.014, 2.021, 2.028]}, "charge_0": {"change_in_formation_energy_meV": [157, 0, -153], "mean_distance_from_Ga_to_its_6_nearest_O_Å": [2.295, 2.307, 2.319], "mean_distance_from_Al_to_its_6_nearest_O_Å": [1.963, 1.969, 1.975]}, "(+2/0)_above_the_valence_band_eV": [5.414, 5.316, 5.22]}, "biaxial_strain_on_(0 0 1)_unless_another_is_named": {"strain_%": [-2.0, -1.0, 0.0, 1.0, 2.0], "stress_GPa": [-7.76, -3.63, 0.0, 3.2, 6.02], "volume_change_per_unit_strain": 1.36, "band_gap_eV": [6.792, 6.671, 6.554, 6.392, 6.232], "rise_of_the_valence_top_beyond_its_mean_slope_meV": [51, 29, 0, 15, 28], "charge_+2": {"plane": ["(0 0 1)", "(0 0 1)", null, "(0 1 0)", "(0 1 0)"], "change_in_formation_energy_meV": [12, 16, 0, 56, 97], "the_same_at_the_conduction_band_meV": [487, 249, 0, -269, -548], "mean_distance_from_Al_to_its_6_nearest_O_Å": [1.951, 1.958, 1.964, 1.97, 1.975], "mean_distance_from_Ga_to_its_6_nearest_O_Å": [2.008, 2.015, 2.021, 2.028, 2.034]}, "charge_0": {"plane": ["(0 0 1)", "(0 0 1)", null, "(0 1 0)", "(0 1 0)"], "change_in_formation_energy_meV": [258, 135, 0, -145, -292], "mean_distance_from_Ga_to_its_6_nearest_O_Å": [2.285, 2.296, 2.307, 2.318, 2.329], "mean_distance_from_Al_to_its_6_nearest_O_Å": [1.952, 1.962, 1.969, 1.973, 1.977]}, "(+2/0)_above_the_valence_band_eV": [5.439, 5.376, 5.316, 5.216, 5.122]}, "uniaxial_stress_along_[1 1 0]_unless_another_is_named": {"strain_%": [-1.0, 0.0, 1.0], "stress_GPa": [-3.36, 0.0, 3.15], "volume_change_per_unit_strain": 0.65, "band_gap_eV": [6.59, 6.554, 6.438], "rise_of_the_valence_top_beyond_its_mean_slope_meV": [33, 0, 45], "charge_+2": {"direction": ["[1 0 1]", null, "[1 0 -1]"], "change_in_formation_energy_meV": [44, 0, 99], "the_same_at_the_conduction_band_meV": [115, 0, -134], "mean_distance_from_Al_to_its_6_nearest_O_Å": [1.96, 1.964, 1.966], "mean_distance_from_Ga_to_its_6_nearest_O_Å": [2.017, 2.021, 2.023]}, "charge_0": {"direction": ["[1 0 -1]", null, "[1 0 1]"], "change_in_formation_energy_meV": [37, 0, -100], "mean_distance_from_Ga_to_its_6_nearest_O_Å": [2.303, 2.307, 2.313], "mean_distance_from_Al_to_its_6_nearest_O_Å": [1.966, 1.969, 1.97]}, "(+2/0)_above_the_valence_band_eV": [5.313, 5.316, 5.216]}}, "run_times": ["HSE06 relaxation and search for lower states of the perfect supercell, in the DFT code (160 atoms): 27 s on one H100.", "HSE06 relaxation and search for lower states, in the DFT code, 2 runs (160 atoms): 26 to 36 s each on one H100.", "HSE06 relaxations and searches for lower states under strain of the perfect supercell, in the DFT code (160 atoms): 40 s on one H100.", "HSE06 relaxations and searches for lower states under strain of the perfect supercell, in the DFT code, 4 runs (160 atoms): 40 to 82 s each on one H200.", "HSE06 relaxations and searches for lower states under strain, in the DFT code, 2 runs (160 atoms): 156 to 185 s each on one H100.", "DD-r²SCAN relaxation and search for lower states of the perfect supercell, in the DFT code (160 atoms): 33 s on one H200.", "DD-r²SCAN relaxation and search for lower states, in the DFT code, 2 runs (160 atoms): 36 to 43 s each on one H100.", "r²SCAN relaxation and search for lower states of the perfect supercell, in the DFT code (160 atoms): 104 s on 8 vCPUs (AMD EPYC).", "r²SCAN relaxation and search for lower states, in the DFT code, 2 runs (160 atoms): 194 to 206 s each on 8 vCPUs (AMD EPYC 9755)."]}